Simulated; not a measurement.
{"formula": "YNi2Ge", "space_group": "R-3m", "property": "plasma frequency and Fermi velocity", "method": {"name": "r²SCAN", "program": "The DFT code and BoltzTraP2 26.3.1", "known_error": "In our tests on 28 metals, its plasma frequencies missed the measured ones by 13% in the median and were mostly too high, most of all in the magnets Fe and FeSn, at 1.7 and 2.6 times the measured."}, "notes": ["BoltzTraP2 interpolated the bands from 366 irreducible k-points. The sums over the Fermi surface are at 300 K, without spin–orbit coupling. The plasma frequency is Drude's, unscreened. All electrons are taken to have one mean free path λ, which isn't calculated. Correlations that make electrons heavier are left out."], "caution": "The crystal's structure or ground state is in some doubt; see the notes after the results.", "values": {"plasma_frequency_eV": 5.47, "rms_fermi_velocity_1e5_m_per_s": 5.6, "resistivity_times_mean_free_path_1e-16_ohm_m2": 10.0, "lowest_plasma_frequency_eV": 3.99, "highest_plasma_frequency_eV": 6.07, "resistivity_times_mean_free_path_along_best_axis_1e-16_ohm_m2": 8.18, "resistivity_times_mean_free_path_along_worst_axis_1e-16_ohm_m2": 18.2}, "structure": {"cell": {"a": 4.043, "c": 13.976}, "sites": [["Y", "3a", 0, 0, 0], ["Ni", "6c", 0, 0, 0.1996], ["Ge", "3b", 0, 0, 0.5]], "relaxed_in": "r²SCAN", "starting_structure": "a guess, made by putting other elements into a known structure and scaling its cell"}, "ground_state": {"method": "r²SCAN", "program": "dft", "energy_above_hull_meV_per_atom": 86, "magnetic_order": "none"}, "notes_on_the_results": {"notes": ["The plasma frequency is 6.07 eV in the ab plane and 3.99 along c, with a root mean square of 5.47. On their own k-mesh, these sums have 0.60 states per eV and atom at the Fermi level.", "The resistivity times λ is 8.18 × 10⁻¹⁶ Ω m² in the ab plane and 18.2 along c, with a harmonic mean of 10.0.", "The remaining notes are on the crystal's structure and ground state.", "Another structure of this formula, one built by analogy with a form of YPd₂Ge, in space group Pnma, lies 47 meV per atom below the crystal."]}, "run_times": {"this_property": ["r²SCAN single point with band energies, 3 runs (4 atoms, 700 k-points): from 9 s (bands at 366 k-points) to 23 s (bands at 320 k-points) on 4 vCPUs, summing to 43 s.", "BoltzTraP2, band interpolation and Boltzmann transport, 2 runs (4 atoms, 3 bands): 8 s (144 irreducible k-points) and 10 s (366 irreducible k-points) on 4 vCPUs (AMD EPYC).", "Together these used 4.1 vCPU-minutes."]}}